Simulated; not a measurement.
{"series": "Pairs of a vacancy of O with a defect on a site of Y in bixbyite Y2O3, at the charge +1", "what_changes": "the partner", "about": "These values are gathered from the members' own records, and the series may have further members that aren't given here. A pair of members is compared in the methods that have both. The methods disagree on it if two put it in opposite orders, each by more than any stated margin, and it's otherwise too close to tell if one is within that margin. Signs are counted likewise. A percentage is null where the mean size is within the margin. Agreement between methods doesn't show that they're right.", "quantities": [{"quantity": "the relaxation volume with the Fermi level tied to the conduction band's edge, in Å³", "methods_and_checks": ["Plane-wave PAW DFT, from supercells' stresses, with each method on its own lattice. Against measurements, and as a share of their mean size, HSE06 missed the volumes of 12 dopants in Si, Ge, GaAs and diamond by 20% on average, the pressure shifts of 16 levels in Si, Ge, GaAs and InP by 19%, and the traceless dipoles of 6 defects in Si and diamond by 26%, with every clear sign right. Most of those levels' shifts are largely the band's own. No other host was checked, and so no oxide or nitride."], "members": [{"member": "Al on a site of Y", "HSE06": -9.4, "DD-r²SCAN": -9.8, "r²SCAN": -10.0}, {"member": "Ca on a site of Y", "HSE06": 8.4, "DD-r²SCAN": 8.1, "r²SCAN": 7.8}, {"member": "Ge on a site of Y", "HSE06": -1.5, "DD-r²SCAN": -2.1, "r²SCAN": -1.9}, {"member": "Hf on a site of Y", "HSE06": -1.6, "DD-r²SCAN": -1.8, "r²SCAN": -2.1, "HSEsol": -1.7}, {"member": "Si on a site of Y", "HSE06": -4.2, "DD-r²SCAN": -4.6, "r²SCAN": -4.6}, {"member": "Zr on a site of Y", "HSE06": -1.0, "DD-r²SCAN": -1.0, "r²SCAN": -1.1, "HSEsol": -1.0}], "agreement": {"margin": 0.7, "all methods": {"on_each_member's_sign": {"agree": 6, "disagree": 0}, "on_each_pair's_order": {"agree": 12, "disagree": 0, "too_close_to_tell": 3}}, "DD-r²SCAN against HSE06": {"on_each_member's_sign": {"agree": 6, "disagree": 0}, "on_each_pair's_order": {"agree": 12, "disagree": 0, "too_close_to_tell": 3}, "mean_difference": -0.317, "mean_absolute_difference_as_percent_of_the_mean_size": 7.3, "mean_absolute_difference_in_changes_between_members_as_percent_of_their_mean_size": 3.7}, "r²SCAN against HSE06": {"on_each_member's_sign": {"agree": 6, "disagree": 0}, "on_each_pair's_order": {"agree": 12, "disagree": 0, "too_close_to_tell": 3}, "mean_difference": -0.433, "mean_absolute_difference_as_percent_of_the_mean_size": 10.0, "mean_absolute_difference_in_changes_between_members_as_percent_of_their_mean_size": 3.2}, "HSEsol against HSE06": {"on_each_member's_sign": {"agree": 2, "disagree": 0}, "on_each_pair's_order": {"agree": 0, "disagree": 0, "too_close_to_tell": 1}, "mean_difference": -0.05, "mean_absolute_difference_as_percent_of_the_mean_size": 3.8, "mean_absolute_difference_in_changes_between_members_as_percent_of_their_mean_size": null}}}]}